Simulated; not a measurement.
{"subject": "a clean grain boundary", "material": "RuAl (CsCl type)", "boundary": "Σ33 (441)[1-10] symmetric tilt boundary", "method": "Plane-wave PAW DFT in our DFT code, at 0 K, without vibrations or spin–orbit coupling. The cell is a periodic bicrystal of 196 atoms, with two equivalent boundaries about 13 Å apart. r²SCAN relaxed its atoms (to 0.01 eV/Å, from a shaken start in place of the program's test for saddles) and its third vector, with the other two held at r²SCAN's bulk lattice. The boundary's energy is the bicrystal's excess over the perfect crystal, on the same k-points in the plane. The work of separation is the energy to part one boundary into two faces in the same repeat, so it has no plastic work and no larger reconstruction. The faces are as the cut leaves them, and may keep part of the boundary. r²SCAN relaxed the faces on a coarser mesh, and their energy is on the bicrystal's. The values in PBEsol and RPBE are single points on r²SCAN's structures, scaled evenly to each method's own bulk volume. The bicrystal's mesh has 36 k-points, a Gaussian smearing of 0.15 eV is extrapolated to none, and the smooth cutoff's middle is 450 eV in r²SCAN, 450 eV in PBEsol and 450 eV in RPBE. The search for lower electronic states was on for these energies.", "search": "Potentials only proposed the structures. 2,803 trials, many with annealing, varied the grains' slide and the boundary's number of atoms, in repeats of up to 2 coincidence cells, at the crystal's own composition. Most ran on the learned potential NEP89, and the learned potential PET-MAD ranked the best. The first two searches, which were independent, ended on the same energy. r²SCAN relaxed 5 candidates, and this is the lowest that ended soundly, or the simplest within 0.003 J/m² plus 0.7% of it. The cut is the weakest that the potential found among 132 flat and wavy ones, with the two weakest compared in r²SCAN.", "lab_check": "Our energies of conducting compounds' boundaries have no lab check, as we found no usable measurement.", "our_tests": "These are of samples from all our crystals. Of 62 boundaries searched again, about three times as long and from other seeds, 4 fell by 3 to 5% in energy and no other by over 1%. In 30, grains 1.7 times as thick changed the energy by 1.3% on average (at most 6.5%), and the excess volume by 0.03 Å (10% of its mean). Relaxing 13 again, with no symmetry and the program's own tolerances and test for saddles, left 12 within 0.5%, while one grain of the other transformed. On six, VASP's r²SCAN was within 3% of our DFT code's in the work of separation, and in the energy within 4%, or 0.003 J/m² for a twin of 0.02.", "doubts": ["Its work of separation is an upper bound, as a larger repeat or a further search may find a weaker cut.", "Some of these results are doubtful; see the notes after them."], "geometry": {"relation": "The upper grain is the lower one turned by 180° about the boundary's normal.", "disorientation_deg": 20.1, "lower_grain's_directions": {"x": "[1-10]", "y": "[11-8]"}, "r²SCAN_lattice_constants_A": [2.983, 2.983, 2.983], "in_series": ["symmetric tilt about [1-10], at 159.9° (the tilt angle, which is 0° on (001))"]}, "boundary_energy_J_m2": {"r²SCAN": 1.692, "PBEsol": 1.691, "RPBE": 1.507}, "work_of_separation_J_m2": {"r²SCAN": 3.5, "PBEsol": 3.67, "RPBE": 2.91}, "agreement": "The methods agree on the sign of the boundary's energy, and span 11% of r²SCAN's value. The methods agree on the sign of the work of separation, and span 22% of r²SCAN's value.", "r²SCAN_form": {"about": "A bond joins unlike atoms within 3.23 Å, so any between like atoms go uncounted. An atom is disturbed if its nearest shells, of twelve or more atoms, lie, as a root mean square, over a tenth of the shortest bond from their places in either grain. A hole's radius is the distance from its middle to the nearest nucleus. Counts are for one boundary.", "excess_volume_A3_per_A2": 0.31, "repeat_in_coincidence_cells": 2, "repeat's_area_A2": 102.2, "the_boundary's_plane_is": "no mirror or glide plane", "disturbed_atoms_per_nm2": 32.3, "net_bonds_missing_per_nm2": 13.7, "bonds_cut_in_separation_per_nm2": 33.3, "shortest_distances_A": {"bicrystal": {"Al–Al": 2.51, "Al–Ru": 2.32, "Ru–Ru": 2.28}, "bulk": {"Al–Al": 2.98, "Al–Ru": 2.58, "Ru–Ru": 2.98}}, "roomiest_hole's_radius_A": {"bicrystal": 2.17, "bulk": 1.67}}, "r²SCAN_sites": {"about": "The 12 most disturbed of the boundary's unlike sites, and then the bulk's.", "columns": ["element", "height_over_the_boundary_A", "in_each_repeat", "bonds", "shortest_bond_A", "mean_bond_A", "voronoi_volume_A3"], "rows": [["Ru", 0.87, 1, 4, 2.5, 2.76, 14.2], ["Al", 0.77, 1, 6, 2.41, 2.59, 14.5], ["Al", -1.74, 1, 6, 2.38, 2.52, 13.6], ["Ru", 0.87, 1, 6, 2.45, 2.62, 14.6], ["Ru", 0.87, 1, 6, 2.45, 2.62, 14.6], ["Al", -0.41, 1, 6, 2.32, 2.42, 12.5], ["Al", -0.41, 1, 6, 2.33, 2.43, 12.5], ["Ru", -0.62, 1, 7, 2.64, 2.79, 16.6], ["Ru", -0.63, 1, 7, 2.65, 2.79, 16.5], ["Al", -1.57, 1, 7, 2.46, 2.57, 14.5], ["Ru", -1.82, 1, 7, 2.37, 2.55, 13.6], ["Ru", -1.81, 1, 7, 2.36, 2.55, 13.6], ["Ru", "bulk", null, 8, 2.58, 2.58, 13.3], ["Al", "bulk", null, 8, 2.58, 2.58, 13.3]]}, "r²SCAN_other_forms": [{"repeat_in_coincidence_cells": 2, "boundary_energy_J_m2": 1.738, "excess_volume_A3_per_A2": 0.41}, {"repeat_in_coincidence_cells": 1, "boundary_energy_J_m2": 1.737, "excess_volume_A3_per_A2": 0.33}], "r²SCAN_structure": {"about": "The relaxed bicrystal, in Cartesian Å. One boundary lies at z = 13.03, and the other at about 0.", "cell": [[8.437, 0.0, 0.0], [2.109, 12.117, 0.0], [0.0, 0.0, 26.07]], "atoms": ["Al 8.44 6.62 0.77", "Ru 2.24 5.38 0.87", "Ru 6.20 5.39 0.87", "Ru 4.22 7.09 0.87", "Al 8.44 3.73 1.32", "Al 4.22 3.70 1.33", "Ru 2.11 2.17 1.63", "Ru 6.33 2.20 1.64", "Al 8.46 0.65 1.71", "Al 4.20 0.66 1.72", "Ru 8.44 11.38 1.80", "Ru 4.22 11.22 1.85", "Al 2.03 9.94 1.92", "Al 6.41 9.95 1.94", "Ru 8.44 8.51 2.27", "Ru 4.22 8.69 2.50", "Al 2.07 7.05 2.74", "Al 6.36 7.05 2.75", "Ru 4.22 5.59 2.99", "Ru 8.44 5.55 2.99", "Al 2.11 4.10 3.29", "Al 6.32 4.10 3.30", "Ru 8.44 2.58 3.57", "Ru 4.22 2.59 3.59", "Al 6.33 1.06 3.82", "Al 2.11 1.06 3.83", "Ru 2.10 11.75 3.99", "Ru 6.34 11.76 3.99", "Al 8.44 10.31 4.20", "Al 4.22 10.43 4.39", "Ru 2.15 8.87 4.41", "Ru 6.29 8.87 4.42", "Al 8.44 7.41 4.75", "Al 4.22 7.37 4.86", "Ru 2.11 5.90 5.06", "Ru 6.33 5.90 5.07", "Al 8.44 4.42 5.37", "Al 4.22 4.42 5.40", "Ru 2.11 2.95 5.63", "Ru 6.33 2.96 5.63", "Al 8.43 1.49 5.87", "Al 4.23 1.49 5.88", "Ru 6.33 0.04 6.10", "Ru 2.11 0.07 6.15", "Al 2.11 10.70 6.32", "Al 6.33 10.71 6.32", "Ru 8.43 9.23 6.54", "Ru 4.22 9.23 6.60", "Al 2.10 7.77 6.78", "Al 6.33 7.76 6.82", "Ru 8.44 6.26 7.12", "Ru 4.22 6.25 7.16", "Al 2.11 4.74 7.43", "Al 6.33 4.75 7.44", "Ru 8.43 3.30 7.75", "Ru 4.22 3.30 7.77", "Al 2.11 1.87 7.99", "Al 6.33 1.87 8.00", "Ru 8.43 0.44 8.22", "Ru 4.22 0.44 8.22", "Al 8.44 11.12 8.38", "Al 4.22 11.13 8.41", "Ru 2.11 9.61 8.60", "Ru 6.33 9.62 8.61", "Al 8.43 8.10 8.85", "Al 4.23 8.10 8.89", "Ru 2.11 6.62 9.10", "Ru 6.33 6.60 9.17", "Al 8.44 5.09 9.49", "Al 4.22 5.08 9.53", "Ru 2.11 3.62 9.87", "Ru 6.33 3.66 9.91", "Al 8.43 2.25 10.26", "Al 4.22 2.25 10.27", "Ru 6.33 0.82 10.40", "Ru 2.11 0.83 10.41", "Al 6.33 11.50 10.49", "Al 2.11 11.50 10.49", "Ru 8.44 9.98 10.57", "Ru 4.22 9.98 10.58", "Al 2.11 8.45 10.82", "Al 6.33 8.45 10.83", "Ru 8.46 6.91 11.22", "Ru 4.20 6.91 11.23", "Al 2.10 5.52 11.29", "Al 6.33 5.56 11.47", "Ru 4.15 4.25 12.41", "Ru 8.51 4.25 12.42", "Al 6.33 2.57 12.50", "Al 2.11 2.51 12.60", "Al 4.22 11.66 12.61", "Ru 8.43 1.07 12.62", "Ru 6.33 10.21 12.62", "Ru 2.11 10.20 12.62", "Ru 4.23 1.07 12.62", "Al 8.43 8.82 12.62", "Al 4.22 8.82 12.63", "Al 8.44 11.68 12.63", "Al 2.11 5.49 13.80", "Ru 8.31 6.73 13.90", "Ru 4.35 6.72 13.91", "Ru 6.33 5.03 13.91", "Al 2.11 8.38 14.36", "Al 6.33 8.42 14.37", "Ru 8.44 9.95 14.66", "Ru 4.21 9.92 14.67", "Al 2.09 11.46 14.75", "Al 6.35 11.45 14.76", "Ru 2.11 0.74 14.83", "Ru 6.33 0.90 14.88", "Al 8.52 2.18 14.96", "Al 4.14 2.17 14.97", "Ru 2.11 3.61 15.31", "Ru 6.33 3.43 15.54", "Al 8.48 5.07 15.77", "Al 4.18 5.07 15.78", "Ru 6.33 6.53 16.02", "Ru 2.11 6.56 16.03", "Al 8.43 8.02 16.33", "Al 4.22 8.01 16.34", "Ru 2.11 9.54 16.61", "Ru 6.33 9.52 16.62", "Al 4.22 11.05 16.86", "Al 8.44 11.06 16.86", "Ru 8.44 0.37 17.02", "Ru 4.21 0.36 17.03", "Al 2.11 1.80 17.23", "Al 6.33 1.68 17.43", "Ru 8.40 3.25 17.44", "Ru 4.25 3.25 17.46", "Al 2.11 4.70 17.79", "Al 6.33 4.75 17.90", "Ru 8.43 6.22 18.10", "Ru 4.22 6.21 18.11", "Al 2.11 7.70 18.40", "Al 6.33 7.70 18.44", "Ru 8.44 9.16 18.66", "Ru 4.22 9.16 18.67", "Al 2.12 10.63 18.91", "Al 6.32 10.63 18.91", "Ru 4.22 12.08 19.13", "Ru 8.44 12.04 19.18", "Al 8.44 1.41 19.35", "Al 4.21 1.41 19.36", "Ru 2.11 2.89 19.57", "Ru 6.33 2.89 19.64", "Al 8.44 4.34 19.82", "Al 4.22 4.36 19.85", "Ru 2.11 5.86 20.15", "Ru 6.33 5.87 20.20", "Al 8.44 7.38 20.46", "Al 4.22 7.36 20.48", "Ru 2.11 8.82 20.79", "Ru 6.32 8.82 20.80", "Al 8.44 10.25 21.03", "Al 4.22 10.25 21.03", "Ru 2.11 11.68 21.25", "Ru 6.33 11.67 21.26", "Al 2.11 0.99 21.42", "Al 6.33 0.98 21.44", "Ru 8.44 2.50 21.63", "Ru 4.22 2.50 21.64", "Al 2.12 4.02 21.89", "Al 6.32 4.02 21.92", "Ru 8.44 5.50 22.14", "Ru 4.22 5.51 22.20", "Al 2.11 7.02 22.53", "Al 6.33 7.04 22.56", "Ru 8.44 8.50 22.90", "Ru 4.22 8.46 22.94", "Al 2.12 9.86 23.30", "Al 6.32 9.86 23.31", "Ru 4.22 11.29 23.43", "Ru 8.44 11.29 23.45", "Al 4.22 0.62 23.53", "Al 8.44 0.62 23.53", "Ru 2.11 2.14 23.60", "Ru 6.33 2.14 23.62", "Al 8.44 3.67 23.85", "Al 4.22 3.67 23.87", "Ru 2.09 5.20 24.25", "Ru 6.35 5.21 24.26", "Al 8.44 6.59 24.33", "Al 4.22 6.55 24.50", "Ru 6.40 7.86 25.44", "Ru 2.03 7.86 25.45", "Al 4.22 9.55 25.53", "Al 8.44 9.60 25.64", "Al 6.33 0.45 25.64", "Ru 2.12 11.04 25.65", "Ru 4.22 1.91 25.65", "Ru 8.44 1.92 25.65", "Ru 6.32 11.04 25.66", "Al 2.11 3.30 25.66", "Al 6.32 3.30 25.66", "Al 2.11 0.44 25.67"]}, "notes_on_the_results": {"doubts": ["On average its cut runs about 2 Å to one side of the boundary's plane, so one face may keep most or all of the boundary.", "On the final mesh the cleaved cell has a force of 0.2 eV/Å left.", "In r²SCAN the cleaved cell is spin-polarised."]}, "run_times": ["search for the boundary's low forms, on the learned potential NEP89 (in LAMMPS) and the learned potential PET-MAD, 4 runs: 923 to 1,325 s each on 16 vCPUs (AMD EPYC).", "r²SCAN relaxation of the bulk, in our DFT code (2 atoms): 21 s on 16 vCPUs (AMD EPYC).", "r²SCAN relaxation of one form of the boundary, with single points of it and of the perfect crystal, in our DFT code, 2 runs (180 to 196 atoms): 334 to 392 s each on 32 vCPUs (AMD EPYC).", "r²SCAN relaxation of one form of the boundary, with single points of it and of the perfect crystal, in our DFT code, 3 runs (88 to 92 atoms): 227 to 258 s each on 16 vCPUs (AMD EPYC).", "r²SCAN single points of the bicrystal and the perfect crystal, in our DFT code, 2 runs (180 to 196 atoms): 1,729 to 1,935 s each on 32 vCPUs (AMD EPYC).", "search for the weakest cut, on the learned potential PET-MAD (196 atoms): 171 s on 16 vCPUs (AMD EPYC).", "r²SCAN relaxation and single point of the cleaved cell, in our DFT code, 2 runs (196 atoms): 3,240 to 3,969 s each on 32 vCPUs (AMD EPYC, Intel Xeon).", "PBEsol relaxation of the bulk, in our DFT code (2 atoms): 11 s on 16 vCPUs (AMD EPYC).", "PBEsol single points of the bicrystal and the perfect crystal, in our DFT code (196 atoms): 857 s on 32 vCPUs (AMD EPYC).", "PBEsol single point of the cleaved cell, in our DFT code (196 atoms): 561 s on 32 vCPUs (AMD EPYC).", "RPBE relaxation of the bulk, in our DFT code (2 atoms): 16 s on 16 vCPUs (AMD EPYC).", "RPBE single points of the bicrystal and the perfect crystal, in our DFT code (196 atoms): 1,183 s on 32 vCPUs (AMD EPYC).", "RPBE single point of the cleaved cell, in our DFT code (196 atoms): 559 s on 32 vCPUs (AMD EPYC).", "r²SCAN single points of the bicrystal and the perfect crystal, in our DFT code (88 atoms): 1,723 s on 16 vCPUs (AMD EPYC)."]}